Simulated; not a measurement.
{"material": "Fm-3m HfN(100) on F-43m AlAs(110)", "family": "metals on semiconductors and insulators", "design": {"substrate": "AlAs", "film": "HfN", "fit": 1}, "method": "One abrupt interface between two stoichiometric slabs in vacuum, at 0 K, with the film strained to the substrate. Indices are on the axes of each space group's standard setting. Each crystal was relaxed beforehand in r²SCAN+rVV10 in VASP. The learned potential PET-MAD ranked its faces and endings, and with D3 chose the arrangement, and but for magnetic metals and some other magnets set the film's thinning and inner displacements and each slab's far face, which DFT holds as they are. r²SCAN+rVV10 in our DFT code (PAW, 480 eV, dipole correction) relaxed up to 6 Å on each side of the interface, and the same atoms of each slab alone, for up to three pairs of endings. The values are those of the pair with the highest work of separation less the cost of its two cuts, which is the potential's less what the bare slabs gain in DFT. Band edges are those of the unstrained bulk crystals in HSE06, plus any spin–orbit shift from r²SCAN in VASP, lined up by the atoms' potentials in each slab's middle, and followed to the interface along any field there.", "check_against_measurements": {"summary": "The barriers were compared with published measurements on 249 pairs, whatever face was measured and with a pair's two barriers related by its measured gap, and were 0.45 eV off for electrons and 0.53 for holes (root mean square), with the largest misses on wide gaps. Their differences between two substrates under one metal beat predicting none, though for electrons only narrowly without the gaps of over 5 eV, but those between two metals on one substrate didn't: they were 0.44 eV off against 0.38, though 70% of those measured at 0.2 eV or more had the right sign. The works were compared with those of 62 pairs, mostly from liquid drops on ceramics or glass and then raised by 28% (the median by which the solid metals' calculated surface energies exceed their liquids' measured surface tensions), and were 0.76 J/m² too high on average, most of all on nitrides, SiC and diamond, and their differences were worse than predicting none (1.04 against 0.54 J/m²). The dipole is unchecked. Where two metals' barriers were calculated to differ by 0.65 eV or more, the measured difference was typically a third of that, so a ranking of metals is the calculation's, and may not hold in real contacts. The 25 electron barriers that were calculated at 0.6 eV or less, with 1.5 eV or more for holes, were 0.5 eV too low on average. About a fifth of the library was added after this comparison: most of its magnets, ordered alloys and semimetals, every crystal of over 24 atoms, and those with Pr, Nd or a noble gas. Eleven electron barriers with those metals, seven of them Cr's, were then 0.77 eV off, or 0.43 without Cr on BN, which was 2.2 eV too low. Three more were stopped unfinished.", "properties": {"electron barrier": {"bar": "missed, with an error in a change of substrate of 0.63 eV, against a bar of 0.40 and 1.31 for predicting no change", "least_change_taken_as_resolved": "0.65 eV"}, "hole barrier": {"bar": "missed, with an error in a change of substrate of 0.80 eV, against a bar of 0.40 and 1.71 for predicting no change", "least_change_taken_as_resolved": "0.8 eV"}}, "failed": {"a barrier's change between two metals on one substrate": "an error of 0.44 eV, against a bar of 0.40 and 0.38 for predicting no change", "work of separation": "an error in a change of 1.04 J/m², against a bar of 0.45 and 0.54 for predicting no change"}}, "known_limit": "Against measurements of liquid metals on crystals with a gap, this method's works of separation did worse than predicting no change. They are those of ideal, clean faces, and can be many times the measured ones, above all on diamond, SiC and nitrides. Our DFT code often warns that a k-mesh, which is shifted off Γ, lacks the crystal's symmetry. For 107 bulk crystals with that warning, the HSE06 gaps were within 0.1 eV of VASP's. Its effect on the slabs is untested.", "warnings": ["Nothing tests how far the two crystals would react in time, or whether this interface could be grown. Other faces, endings or oxygen contents can give very different values."], "substrate": {"formula": "AlAs", "space_group": "F-43m", "lattice_lengths_A": [5.667, 5.667, 5.667], "face": "(110)", "cells_in_the_ending": 1, "outer_planes_before_relaxing": "AlAs, AlAs at 2.0 Å", "on_the_relaxed_bare_face": "each element's outermost atom lies at a depth of 0.0 Å for As and 0.7 Å for Al", "hse06_gap_eV": 1.98, "r2scan_rvv10_gap_without_spin_orbit_coupling_eV": 1.76, "spin_orbit_coupling_included": true, "bare_ionisation_energy_eV": 5.74, "bare_electron_affinity_eV": 3.76}, "film": {"formula": "HfN", "space_group": "Fm-3m", "lattice_lengths_A": [4.514, 4.514, 4.514], "face": "(100)", "cells_in_the_ending": 1, "outer_planes_before_relaxing": "HfN, HfN at 2.3 Å", "on_the_relaxed_bare_face": "each element's outermost atom lies at a depth of 0.0 Å for N and 0.2 Å for Hf", "note": "The lattice lengths are the unstrained crystal's, and the bare levels the strained film's.", "bare_work_function_eV": 2.19}, "fit": "9 cells of HfN(100) on 4 of AlAs(110), with [01-2] along [1-1-1], in 90.8 Å² and 180 atoms; the film is strained by +2.5% and −3.4% in the plane and +0.3% along its normal", "values": {"electron_barrier_eV": 1.22, "hole_barrier_eV": 0.76, "work_of_separation_J_per_m2": 1.49, "shortest_distance_across_A": 2.66, "interface_dipole_eV": -2.79}, "standard_errors": {}, "definitions": {"electron_barrier_eV": "The substrate's conduction edge less the Fermi level.", "hole_barrier_eV": "The Fermi level less the substrate's valence edge.", "work_of_separation_J_per_m2": "The energy to part the interface into two relaxed slabs, with the film still strained.", "shortest_distance_across_A": "The shortest distance between an atom of the substrate and one of the film.", "interface_dipole_eV": "How far joining raises the film's levels against the substrate's, from where a common vacuum level puts them."}, "search": ["the learned potential PET-MAD, with D3's dispersion, relaxed 32 placings, and has a work of separation of 1.22 J/m² for this one", "AlAs ends, before relaxing and in one cell of its face, in AlAs, AlAs at 2.0 Å", "HfN ends, before relaxing and in one cell of its face, in HfN, HfN at 2.3 Å"], "other_endings": [], "bonding": "shortest distance across 2.66 Å (Hf–As, the film's atom first); contacts within 1.17 times their covalent radii and 0.7 Å of both atoms' shortest: Hf–As 6.6 per nm² at 2.66–3.06 Å, Hf–Al 7.7 per nm² at 2.85–3.45 Å", "structure": {"cell_A": [[8.015, 5.667, 0.0], [-8.015, 5.667, 0.0], [0.0, 0.0, 44.8]], "symbols": "Al As Al As Al As Al As Al As Al As Al As Al As Al As Al As Al As Al As Al As Al As Al As Al As Al As Al As Al As Al As Al As Al As Al As Al As Al As Al As Al As Al As Al As Al As Al As Al As Al As Al As Al As Al As Hf N Hf N Hf N Hf N Hf N Hf N Hf N Hf N Hf N Hf N Hf N Hf N Hf N Hf N Hf N Hf N Hf N Hf N Hf N Hf N Hf N Hf N Hf N Hf N Hf N Hf N Hf N Hf N Hf N Hf N Hf N Hf N Hf N Hf N Hf N Hf N Hf N Hf N Hf N Hf N Hf N Hf N Hf N Hf N Hf N Hf N Hf N Hf N Hf N Hf N Hf N Hf N Hf N Hf N", "substrate_atoms": 72, "positions_from_the_learned_potential_A": [[-4.01, 5.24, 7.89], [-2.01, 9.75, 7.21], [-2.0, 8.52, 9.33], [-4.01, 7.09, 9.44], [-4.01, 5.65, 11.45], [-2.0, 9.89, 11.41], [-2.0, 8.5, 13.43], [-4.01, 7.08, 13.43], [-4.01, 5.67, 15.43], [-2.0, 9.92, 15.43], [-2.0, 8.5, 17.44], [-4.01, 7.08, 17.44], [-4.0, 5.64, 19.39], [6.0, 4.26, 19.44], [-1.97, 8.5, 21.43], [-4.0, 7.1, 21.34], [-3.93, 5.81, 23.38], [-2.15, 9.71, 23.54], [-0.0, 10.91, 7.89], [2.0, 4.08, 7.21], [2.0, 2.85, 9.33], [-0.0, 1.43, 9.44], [0.0, 11.32, 11.45], [2.0, 4.22, 11.41], [2.0, 2.83, 13.43], [0.0, 1.42, 13.43], [0.0, 0.0, 15.43], [2.0, 4.25, 15.43], [2.0, 2.83, 17.44], [0.0, 1.42, 17.44], [-0.0, 11.31, 19.41], [1.99, 4.24, 19.44], [1.98, 2.77, 21.4], [-0.05, 1.37, 21.42], [-0.01, 0.04, 23.49], [1.94, 4.13, 23.39], [-0.0, 5.24, 7.89], [2.0, 9.75, 7.21], [2.0, 8.52, 9.33], [-0.0, 7.09, 9.44], [0.0, 5.65, 11.45], [2.0, 9.89, 11.41], [2.0, 8.5, 13.43], [0.0, 7.08, 13.43], [-0.0, 5.67, 15.43], [-6.01, 4.25, 15.43], [2.0, 8.5, 17.44], [0.0, 7.08, 17.44], [0.0, 5.68, 19.43], [2.01, 9.91, 19.46], [2.07, 8.54, 21.5], [0.05, 7.13, 21.41], [-0.04, 5.61, 23.32], [1.97, 9.89, 23.57], [4.0, 5.24, 7.89], [-2.01, 4.08, 7.21], [-2.0, 2.85, 9.33], [4.01, 7.09, 9.44], [4.01, 5.65, 11.45], [-2.0, 4.22, 11.41], [-2.0, 2.83, 13.43], [4.01, 7.08, 13.43], [4.01, 5.67, 15.43], [-2.0, 4.25, 15.43], [-2.0, 2.83, 17.44], [4.01, 7.08, 17.44], [3.99, 5.66, 19.43], [-1.99, 4.24, 19.45], [-2.02, 2.8, 21.44], [4.0, 7.05, 21.44], [3.95, 5.64, 23.47], [-2.06, 4.19, 23.43], [-1.7, 1.48, 37.39], [0.53, 1.79, 37.59], [0.53, 1.79, 35.23], [-1.7, 1.48, 35.25], [-1.7, 1.48, 32.98], [0.53, 1.79, 32.98], [0.53, 1.79, 30.71], [-1.7, 1.48, 30.75], [-1.71, 1.47, 28.48], [0.52, 1.78, 28.36], [0.51, 1.78, 26.12], [-1.74, 1.5, 26.25], [4.54, 4.63, 37.39], [6.76, 4.94, 37.59], [6.76, 4.94, 35.23], [4.54, 4.63, 35.25], [4.53, 4.63, 32.98], [6.76, 4.94, 32.98], [6.76, 4.94, 30.72], [4.54, 4.62, 30.75], [4.53, 4.61, 28.47], [6.75, 4.94, 28.37], [6.73, 4.95, 26.03], [4.51, 4.58, 26.31], [2.76, 2.11, 37.39], [-3.03, 8.09, 37.59], [-3.03, 8.09, 35.23], [2.75, 2.11, 35.25], [2.75, 2.11, 32.98], [-3.03, 8.09, 32.98], [-3.04, 8.09, 30.72], [2.75, 2.11, 30.74], [2.76, 2.1, 28.45], [-3.04, 8.08, 28.34], [-3.04, 8.08, 25.93], [2.73, 2.12, 26.24], [-4.37, 3.37, 37.39], [-2.14, 3.68, 37.59], [-2.14, 3.68, 35.23], [-4.37, 3.37, 35.25], [-4.37, 3.37, 32.98], [-2.14, 3.68, 32.98], [-2.14, 3.68, 30.72], [-4.37, 3.37, 30.75], [-4.37, 3.37, 28.49], [-2.14, 3.68, 28.41], [-2.14, 3.69, 26.12], [-4.34, 3.35, 26.27], [1.87, 6.52, 37.39], [4.09, 6.83, 37.59], [4.09, 6.83, 35.23], [1.86, 6.51, 35.25], [1.86, 6.52, 32.98], [4.09, 6.83, 32.98], [4.09, 6.83, 30.71], [1.86, 6.51, 30.75], [1.86, 6.51, 28.48], [4.09, 6.82, 28.42], [4.08, 6.85, 26.18], [1.85, 6.54, 26.26], [0.08, 4.0, 37.39], [2.31, 4.31, 37.59], [2.31, 4.31, 35.23], [0.08, 4.0, 35.25], [0.08, 4.0, 32.98], [2.31, 4.31, 32.98], [2.31, 4.31, 30.72], [0.08, 4.0, 30.75], [0.08, 3.99, 28.48], [2.3, 4.31, 28.38], [2.3, 4.33, 26.04], [0.08, 3.97, 26.28], [-7.04, 5.26, 37.39], [-4.81, 5.57, 37.59], [-4.82, 5.57, 35.23], [-7.04, 5.26, 35.25], [-7.04, 5.26, 32.98], [-4.82, 5.57, 32.98], [-4.82, 5.57, 30.72], [-7.04, 5.25, 30.76], [-7.05, 5.26, 28.49], [-4.81, 5.57, 28.38], [-4.84, 5.57, 26.08], [-7.03, 5.24, 26.34], [-0.81, 8.41, 37.39], [1.42, 8.72, 37.59], [1.42, 8.72, 35.23], [-0.81, 8.4, 35.25], [-0.81, 8.4, 32.98], [1.42, 8.72, 32.98], [1.42, 8.72, 30.72], [-0.81, 8.4, 30.74], [-0.82, 8.41, 28.47], [1.42, 8.72, 28.38], [1.44, 8.74, 26.12], [-0.79, 8.4, 26.25], [-2.59, 5.89, 37.39], [-0.36, 6.2, 37.59], [-0.36, 6.2, 35.23], [-2.59, 5.89, 35.25], [-2.59, 5.89, 32.98], [-0.36, 6.2, 32.98], [-0.36, 6.2, 30.72], [-2.59, 5.88, 30.75], [-2.6, 5.9, 28.48], [-0.36, 6.2, 28.42], [-0.37, 6.23, 26.19], [-2.55, 5.89, 26.3]], "relaxed_positions_A": [[-4.01, 5.24, 7.89], [-2.01, 9.75, 7.21], [-2.0, 8.52, 9.33], [-4.01, 7.09, 9.44], [-4.01, 5.65, 11.45], [-2.0, 9.89, 11.41], [-2.0, 8.5, 13.43], [-4.01, 7.08, 13.43], [-4.01, 5.67, 15.43], [-2.0, 9.92, 15.43], [-2.0, 8.5, 17.44], [-4.01, 7.08, 17.44], [-4.0, 5.64, 19.4], [6.01, 4.26, 19.44], [-1.98, 8.5, 21.43], [-4.0, 7.11, 21.34], [-3.87, 5.86, 23.4], [-2.12, 9.72, 23.56], [-0.0, 10.91, 7.89], [2.0, 4.08, 7.21], [2.0, 2.85, 9.33], [-0.0, 1.43, 9.44], [0.0, 11.32, 11.45], [2.0, 4.22, 11.41], [2.0, 2.83, 13.43], [0.0, 1.42, 13.43], [0.0, 0.0, 15.43], [2.0, 4.25, 15.43], [2.0, 2.83, 17.44], [0.0, 1.42, 17.44], [0.0, 11.32, 19.42], [1.99, 4.24, 19.44], [1.98, 2.79, 21.42], [-0.04, 1.38, 21.43], [-0.0, 0.05, 23.49], [1.96, 4.16, 23.42], [-0.0, 5.24, 7.89], [2.0, 9.75, 7.21], [2.0, 8.52, 9.33], [-0.0, 7.09, 9.44], [0.0, 5.65, 11.45], [2.0, 9.89, 11.41], [2.0, 8.5, 13.43], [0.0, 7.08, 13.43], [0.0, 5.67, 15.43], [-6.01, 4.25, 15.43], [2.0, 8.5, 17.44], [0.0, 7.08, 17.44], [0.0, 5.68, 19.44], [2.01, 9.91, 19.46], [2.05, 8.54, 21.51], [0.03, 7.13, 21.42], [-0.03, 5.67, 23.38], [2.01, 9.92, 23.59], [4.0, 5.24, 7.89], [-2.01, 4.08, 7.21], [-2.0, 2.85, 9.33], [4.01, 7.09, 9.44], [4.01, 5.65, 11.45], [-2.0, 4.22, 11.41], [-2.0, 2.83, 13.43], [4.01, 7.08, 13.43], [4.01, 5.67, 15.43], [-2.0, 4.25, 15.43], [-2.0, 2.83, 17.44], [4.01, 7.08, 17.44], [3.99, 5.66, 19.43], [-1.99, 4.24, 19.45], [-2.03, 2.8, 21.44], [3.99, 7.05, 21.44], [3.97, 5.68, 23.49], [-2.04, 4.18, 23.44], [-1.7, 1.48, 37.43], [0.53, 1.79, 37.62], [0.52, 1.79, 35.26], [-1.7, 1.48, 35.28], [-1.7, 1.48, 33.01], [0.52, 1.79, 33.01], [0.52, 1.79, 30.7], [-1.7, 1.47, 30.8], [-1.71, 1.48, 28.51], [0.52, 1.78, 28.36], [0.49, 1.76, 26.12], [-1.75, 1.51, 26.28], [4.53, 4.63, 37.43], [6.76, 4.94, 37.62], [6.76, 4.94, 35.26], [4.53, 4.62, 35.28], [4.53, 4.62, 33.01], [6.76, 4.94, 33.01], [6.76, 4.93, 30.71], [4.53, 4.62, 30.79], [4.53, 4.61, 28.49], [6.75, 4.95, 28.37], [6.75, 4.96, 26.03], [4.5, 4.58, 26.34], [2.75, 2.11, 37.43], [-3.04, 8.09, 37.62], [-3.04, 8.09, 35.26], [2.75, 2.11, 35.28], [2.75, 2.11, 33.01], [-3.04, 8.09, 33.01], [-3.04, 8.09, 30.72], [2.75, 2.1, 30.79], [2.76, 2.11, 28.48], [-3.04, 8.08, 28.37], [-3.03, 8.08, 25.91], [2.73, 2.11, 26.26], [-4.37, 3.37, 37.43], [-2.14, 3.68, 37.62], [-2.15, 3.68, 35.26], [-4.37, 3.37, 35.28], [-4.37, 3.37, 33.01], [-2.15, 3.68, 33.01], [-2.15, 3.68, 30.71], [-4.37, 3.37, 30.8], [-4.37, 3.37, 28.52], [-2.15, 3.68, 28.41], [-2.14, 3.69, 26.12], [-4.34, 3.35, 26.29], [1.86, 6.52, 37.43], [4.09, 6.83, 37.62], [4.09, 6.83, 35.26], [1.86, 6.51, 35.28], [1.86, 6.51, 33.01], [4.09, 6.83, 33.01], [4.08, 6.83, 30.71], [1.86, 6.51, 30.8], [1.86, 6.52, 28.52], [4.09, 6.82, 28.41], [4.07, 6.84, 26.19], [1.86, 6.54, 26.3], [0.08, 4.0, 37.43], [2.31, 4.31, 37.62], [2.3, 4.31, 35.26], [0.08, 3.99, 35.28], [0.08, 4.0, 33.01], [2.3, 4.31, 33.01], [2.3, 4.3, 30.71], [0.08, 4.0, 30.8], [0.08, 3.99, 28.51], [2.3, 4.31, 28.39], [2.29, 4.31, 26.06], [0.07, 3.98, 26.31], [-7.04, 5.26, 37.43], [-4.82, 5.57, 37.62], [-4.82, 5.57, 35.26], [-7.04, 5.25, 35.28], [-7.05, 5.25, 33.01], [-4.82, 5.57, 33.01], [-4.82, 5.57, 30.71], [-7.04, 5.26, 30.8], [-7.05, 5.25, 28.5], [-4.82, 5.58, 28.37], [-4.82, 5.58, 26.08], [-7.03, 5.24, 26.37], [-0.81, 8.4, 37.43], [1.42, 8.72, 37.62], [1.41, 8.72, 35.26], [-0.81, 8.4, 35.28], [-0.81, 8.4, 33.01], [1.41, 8.72, 33.01], [1.41, 8.73, 30.71], [-0.82, 8.4, 30.79], [-0.82, 8.42, 28.5], [1.42, 8.72, 28.38], [1.43, 8.76, 26.09], [-0.79, 8.4, 26.28], [-2.59, 5.89, 37.43], [-0.36, 6.2, 37.62], [-0.37, 6.2, 35.26], [-2.59, 5.88, 35.28], [-2.59, 5.88, 33.01], [-0.37, 6.2, 33.01], [-0.36, 6.2, 30.71], [-2.6, 5.89, 30.8], [-2.6, 5.9, 28.5], [-0.36, 6.2, 28.42], [-0.36, 6.23, 26.22], [-2.54, 5.89, 26.33]], "largest_force_eV_per_A": 0.022}, "run_times": ["structure search with the learned potential PET-MAD and D3 (180 atoms): 287 s on 16 vCPUs (AMD EPYC).", "r²SCAN+rVV10 potentials and edges of a bulk crystal in our DFT code (2 atoms): 4 s on 16 vCPUs (AMD EPYC).", "HSE06 band edges of a bulk crystal in our DFT code (2 atoms): 6 s on 16 vCPUs (AMD EPYC).", "r²SCAN+rVV10 relaxation of a slab in our DFT code, 3 runs (72 to 180 atoms): 26 to 424 s each on 16 vCPUs (AMD EPYC).", "r²SCAN+rVV10 single point of a slab in our DFT code, 3 runs (72 to 180 atoms): 61 to 694 s each on 16 vCPUs (AMD EPYC)."]}